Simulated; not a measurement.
{"subject": "a clean grain boundary", "material": "HfN (rock salt)", "boundary": "Σ9 (114)[1-10] symmetric tilt boundary", "method": "Plane-wave PAW DFT in our DFT code, at 0 K, without vibrations or spin–orbit coupling. The cell is a periodic bicrystal of 92 atoms, with two equivalent boundaries about 13 Å apart. r²SCAN relaxed its atoms (to 0.01 eV/Å, from a shaken start in place of the program's test for saddles) and its third vector, with the other two held at r²SCAN's bulk lattice. The boundary's energy is the bicrystal's excess over the perfect crystal, on the same k-points in the plane. The work of separation is the energy to part one boundary into two faces in 2 times its repeat, so it has no plastic work and no larger reconstruction. The faces are as the cut leaves them, and may keep part of the boundary. They may also be rough, or rebuild within that repeat as they relax. r²SCAN relaxed the faces on a coarser mesh, and their energy is on one as fine as the bicrystal's. Wherever its k-points in the plane aren't the bicrystal's, the work counts from a further single point of the bicrystal on them. The values in PBEsol and RPBE are single points on r²SCAN's structures, scaled evenly to each method's own bulk volume. The bicrystal's mesh has 84 k-points, a Gaussian smearing of 0.15 eV is extrapolated to none, and the smooth cutoff's middle is 510 eV in r²SCAN, 480 eV in PBEsol and 480 eV in RPBE. The search for lower electronic states was on for these energies.", "search": "Potentials only proposed the structures. 3,144 trials, many with annealing, varied the grains' slide and the boundary's number of atoms, in repeats of up to 2 coincidence cells, at the crystal's own composition. Most ran on the learned potential NEP89, and the learned potential PET-MAD ranked the best. The first two searches, which were independent, did not end on the same energy. r²SCAN relaxed 4 candidates, and this is the lowest that ended soundly, or the simplest within 0.003 J/m² plus 0.7% of it. The cut is the weakest that the potential found in 770 trials, in the boundary's own repeat and a larger one. It tried flat and wavy cuts, and others from annealing which side each atom goes to, on a fitted count of broken bonds.", "lab_check": "Our energies of conducting compounds' boundaries have no lab check, as we found no usable measurement.", "our_tests": "These are of samples from all our crystals. Of 62 boundaries searched again, about three times as long and from other seeds, 4 fell by 3 to 5% in energy and no other by over 1%. In 30, grains 1.7 times as thick changed the energy by 1.3% on average (at most 6.5%), and the excess volume by 0.03 Å (10% of its mean). Relaxing 13 again, with no symmetry and the program's own tolerances and test for saddles, left 12 within 0.5%, while one grain of the other transformed. On six, VASP's r²SCAN was within 3% of our DFT code's in the work of separation, and in the energy within 4%, or 0.003 J/m² for a twin of 0.02.", "doubts": ["Its work of separation is an upper bound, as a larger repeat or a further search may find a weaker cut.", "Some of these results are doubtful; see the notes after them."], "geometry": {"relation": "The upper grain is the lower one turned by 180° about the boundary's normal.", "disorientation_deg": 38.9, "lower_grain's_directions": {"x": "[1-10]", "y": "[22-1]"}, "r²SCAN_lattice_constants_A": [4.525, 4.525, 4.525], "in_series": ["symmetric tilt about [1-10], at 38.9° (the tilt angle, which is 0° on (001))", "the misorientation of the (114) twin, on other planes through [1-10], at 0° (the plane's inclination to (114))"]}, "boundary_energy_J_m2": {"r²SCAN": 1.788, "PBEsol": 2.38, "RPBE": 1.562}, "r²SCAN_plain_faces": {"about": "r²SCAN relaxed the perfect crystal's slab, 14 Å thick or more and in its smallest repeat, at the flat cut on this plane that the potential found weakest. Where the grains' planes differ, it's the mean of their two slabs. The work to those faces is the work of that cleaving less the boundary's energy.", "work_of_cleaving_the_perfect_crystal_J_m2": 4.25, "work_of_separation_to_those_faces_J_m2": 2.46}, "r²SCAN_form": {"about": "A bond joins unlike atoms within 2.83 Å, so any between like atoms go uncounted. An atom is disturbed if its nearest shells, of twelve or more atoms, lie, as a root mean square, over a tenth of the shortest bond from their places in either grain. A hole's radius is the distance from its middle to the nearest nucleus. Counts are for one boundary.", "excess_volume_A3_per_A2": 0.92, "repeat_in_coincidence_cells": 1, "repeat's_area_A2": 43.4, "the_boundary's_plane_is": "no mirror or glide plane", "disturbed_atoms_per_nm2": 55.2, "net_bonds_missing_per_nm2": 27.6, "bonds_cut_in_separation_per_nm2": 15.0, "shortest_distances_A": {"bicrystal": {"Hf–Hf": 3.06, "Hf–N": 2.02, "N–N": 2.85}, "bulk": {"Hf–Hf": 3.2, "Hf–N": 2.26, "N–N": 3.2}}, "roomiest_hole's_radius_A": {"bicrystal": 2.23, "bulk": 1.96}}, "r²SCAN_sites": {"about": "The 12 most disturbed of the boundary's unlike sites, and then the bulk's.", "columns": ["element", "height_over_the_boundary_A", "in_each_repeat", "bonds", "shortest_bond_A", "mean_bond_A", "voronoi_volume_A3", "bader_charge_e", "moment_muB"], "rows": [["Hf", -0.47, 1, 3, 2.02, 2.06, 16.8, 1.73, 0.0], ["Hf", -0.43, 1, 4, 2.14, 2.18, 14.2, 1.63, 0.0], ["N", -0.46, 1, 4, 2.07, 2.14, 13.7, -1.8, 0.01], ["N", -0.75, 1, 4, 2.1, 2.17, 14.7, -1.87, 0.0], ["Hf", -0.32, 1, 5, 2.21, 2.33, 14.4, 1.83, 0.15], ["N", -1.54, 1, 5, 2.11, 2.25, 13.4, -1.86, 0.02], ["N", 1.2, 1, 4, 2.06, 2.14, 14.1, -1.84, 0.0], ["N", -2.1, 1, 4, 2.02, 2.12, 13.8, -1.83, 0.0], ["Hf", 1.2, 1, 3, 2.24, 2.24, 17.4, 1.09, 0.16], ["N", 1.68, 1, 6, 2.21, 2.23, 11.0, -2.07, 0.01], ["Hf", -2.3, 1, 6, 2.07, 2.22, 11.1, 2.38, 0.0], ["Hf", 1.41, 1, 6, 2.07, 2.23, 11.1, 2.34, 0.0], ["Hf", "bulk", null, 6, 2.26, 2.26, 11.6, 2.02, 0.0], ["N", "bulk", null, 6, 2.26, 2.26, 11.6, -2.02, 0.0]]}, "r²SCAN_other_forms": [{"repeat_in_coincidence_cells": 1, "boundary_energy_J_m2": 1.796, "excess_volume_A3_per_A2": 0.8}, {"repeat_in_coincidence_cells": 1, "boundary_energy_J_m2": 1.798, "excess_volume_A3_per_A2": 0.78}], "r²SCAN_structure": {"about": "The relaxed bicrystal, in Cartesian Å. One boundary lies at z = 13.18, and the other at about 0.", "cell": [[3.2, 0.0, 0.0], [0.0, 13.576, 0.0], [0.0, 0.0, 26.37]], "atoms": ["N 2.40 9.60 1.20", "Hf 2.40 2.81 1.20", "Hf 0.80 11.06 1.41", "N 0.80 4.30 1.68", "N 2.40 12.49 2.09", "Hf 2.40 5.75 2.22", "Hf 0.80 0.45 2.64", "N 0.80 7.25 2.75", "Hf 2.40 8.73 3.15", "N 2.40 1.94 3.28", "N 0.80 10.24 3.72", "Hf 0.80 3.45 3.73", "Hf 2.40 11.75 4.24", "N 2.40 4.99 4.28", "N 0.80 13.25 4.78", "Hf 0.80 6.49 4.88", "N 2.40 8.01 5.33", "Hf 2.40 1.18 5.34", "N 0.80 2.71 5.87", "Hf 0.80 9.48 5.89", "N 2.40 10.99 6.42", "Hf 2.40 4.22 6.43", "Hf 0.80 12.49 6.94", "N 0.80 5.69 7.01", "Hf 2.40 7.21 7.47", "N 2.40 0.43 7.48", "Hf 0.80 1.95 8.00", "N 0.80 8.70 8.06", "N 2.40 3.42 8.59", "Hf 2.40 10.21 8.61", "N 0.80 11.73 9.11", "Hf 0.80 4.94 9.15", "N 2.40 6.44 9.59", "Hf 2.40 13.23 9.64", "N 0.80 1.18 10.10", "Hf 0.80 7.88 10.21", "N 2.40 9.42 10.68", "Hf 2.40 2.55 10.88", "N 0.80 3.99 11.09", "Hf 0.80 10.98 11.29", "N 2.40 12.55 11.64", "N 0.80 7.26 12.43", "Hf 0.80 5.18 12.72", "N 2.40 1.61 12.73", "Hf 2.40 8.65 12.75", "Hf 0.80 0.09 12.86", "N 0.80 3.97 14.39", "Hf 0.80 10.77 14.39", "Hf 2.40 2.51 14.59", "N 2.40 9.28 14.87", "N 0.80 1.08 15.27", "Hf 0.80 7.82 15.40", "Hf 2.40 13.12 15.83", "N 2.40 6.33 15.94", "Hf 0.80 4.85 16.34", "N 0.80 11.64 16.46", "N 2.40 3.34 16.90", "Hf 2.40 10.12 16.92", "Hf 0.80 1.82 17.42", "N 0.80 8.58 17.46", "N 2.40 0.32 17.97", "Hf 2.40 7.08 18.07", "N 0.80 5.57 18.51", "Hf 0.80 12.39 18.52", "N 2.40 10.87 19.06", "Hf 2.40 4.10 19.07", "N 0.80 2.59 19.60", "Hf 0.80 9.36 19.62", "Hf 2.40 1.08 20.12", "N 2.40 7.89 20.20", "Hf 0.80 6.37 20.65", "N 0.80 13.14 20.67", "Hf 2.40 11.63 21.18", "N 2.40 4.88 21.25", "N 0.80 10.16 21.77", "Hf 0.80 3.37 21.79", "N 2.40 1.85 22.29", "Hf 2.40 8.63 22.34", "N 0.80 7.14 22.77", "Hf 0.80 0.35 22.83", "N 2.40 12.40 23.29", "Hf 2.40 5.70 23.39", "N 0.80 4.16 23.87", "Hf 0.80 11.02 24.07", "N 2.40 9.59 24.27", "Hf 2.40 2.59 24.47", "N 0.80 1.02 24.83", "N 2.40 6.32 25.62", "Hf 2.40 8.40 25.90", "N 0.80 11.96 25.91", "Hf 0.80 4.93 25.94", "Hf 2.40 13.48 26.05"]}, "notes_on_the_results": {"doubts": ["With all its atoms free, an earlier cleaved cell's thin grains or its second boundary changed. So the half of this one around that boundary was held, which can leave the work a few per cent high.", "On the final mesh the cleaved cell has a force of 0.5 eV/Å left, counting its held atoms.", "In r²SCAN the bicrystal is spin-polarised.", "In r²SCAN, PBEsol and RPBE the cleaved cell is spin-polarised."]}, "run_times": ["search for the boundary's low forms, on the learned potential NEP89 (in LAMMPS) and the learned potential PET-MAD, 4 runs: 568 to 1,399 s each on 16 vCPUs (AMD EPYC, Intel Xeon).", "r²SCAN relaxation of the bulk, in our DFT code (2 atoms): 20 s on 16 vCPUs (AMD EPYC).", "r²SCAN relaxation of one form of the boundary, with single points of it and of the perfect crystal, in our DFT code, 3 runs (92 atoms): 1,677 to 2,543 s each on 16 vCPUs (Intel Xeon).", "r²SCAN relaxation of one form of the boundary, with single points of it and of the perfect crystal, in our DFT code (200 atoms): 1,877 s on 32 vCPUs (AMD EPYC).", "r²SCAN single points of the bicrystal and the perfect crystal, in our DFT code, 3 runs (92 atoms): 140 to 211 s each on one H100.", "search for the weakest cut, on the learned potential PET-MAD, 4 runs (92 to 184 atoms): 69 to 196 s each on 16 vCPUs (Intel Xeon).", "r²SCAN relaxation and single point of the cleaved cell, in our DFT code, 5 runs (54 to 184 atoms): 48 to 1,401 s each on one H100.", "search for the weakest cut, by annealing on broken bonds and then on the learned potential PET-MAD, 4 runs (92 to 184 atoms): 135 to 1,045 s each on 16 vCPUs (AMD EPYC, Intel Xeon).", "r²SCAN single point of the bicrystal, on the k-points of its wider cleaved cell, in our DFT code (92 atoms): 64 s on one H100.", "PBEsol relaxation of the bulk, in our DFT code (2 atoms): 17 s on 16 vCPUs (AMD EPYC).", "PBEsol single points of the bicrystal and the perfect crystal, in our DFT code (92 atoms): 45 s on one H100.", "PBEsol single point of the cleaved cell, in our DFT code (184 atoms): 168 s on one H100.", "PBEsol single point of the bicrystal, on the k-points of its wider cleaved cell, in our DFT code (92 atoms): 43 s on one H100.", "RPBE relaxation of the bulk, in our DFT code (2 atoms): 18 s on 16 vCPUs (AMD EPYC).", "RPBE single points of the bicrystal and the perfect crystal, in our DFT code (92 atoms): 52 s on one H100.", "RPBE single point of the cleaved cell, in our DFT code (184 atoms): 255 s on one H100.", "RPBE single point of the bicrystal, on the k-points of its wider cleaved cell, in our DFT code (92 atoms): 41 s on one H100.", "search for the perfect crystal's weakest flat cut, on the learned potential PET-MAD (54 atoms): 23 s on 8 vCPUs (Intel Xeon)."]}